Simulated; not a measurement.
{"property": "wetting of a surface by a metal: the energies of its first pseudomorphic layers", "metal": "W", "substrate": "monolayer WS₂", "series": ["Whole layers on monolayer WS₂, by the metal", "Whole layers of W, by the substrate"], "slab": "It's one free-standing layer. Its cell has 3 atoms.", "method": "Plane-wave PAW DFT, with a dipole correction, a 15×15 k-mesh and 0.15 eV of Gaussian smearing, from which the energies are extrapolated to none. r²SCAN+rVV10 (cutoff 450 eV) chose the structures. PBEsol (420 eV) and rev-vdW-DF2 (420 eV) relaxed those again wherever they give a value, with no wider search. Each of these has its own lattice constant. In the DFT code each final energy had a search for lower electronic states with collinear spins, which doesn't try every magnetic order. There is no spin–orbit, zero-point or thermal term, and no vibrations were calculated. The free atom is in each method's lowest state, which needn't be the real atom's.", "search": "Each layer has one atom in the face's smallest cell. It was relaxed from several symmetric places on each of the lowest stacks so far. Each method then relaxed the best again from a shifted start with no symmetry, while the other places may be saddles. Structures in which the metal tears the sheet weren't searched for, and can lie lower. The face's smallest cell allows nothing with a longer period, such as a slightly denser or looser layer, a dislocation, a ripple, or an alloy or antiferromagnetic order within a layer, any of which could lie lower. The clean face is unreconstructed too, which favours wetting where the real one reconstructs.", "definitions": "A layer's energy is the best stack's with it less the best without it, for each atom, over the unstrained bulk metal. If the first is negative, a whole layer is lower than large islands on this bare surface, so the metal wets it in equilibrium. If it's positive, this pseudomorphic layer alone doesn't wet.", "known_errors": "This method missed our own mark against measurements. In r²SCAN+rVV10 the first layer's sign gave the observed growth in 29 of 35 pairs, and wrongly said 'wets' in 1 and 'does not wet' in 5, while guessing that metals alone are wetted gets 29. Most of the latter misses are cobalt's. Real growth needn't be in equilibrium, and no nitride or carbide was among those pairs. On twelve of their own faces, metals' layers, which should be zero, were within 0.04 eV of it (about 1% of their cohesive energies). The smallest cell can hold a layer that isn't stable. ", "layers'_energies_over_the_bulk_metal_eV": {"layer 1": {"r²SCAN+rVV10": 3.7, "PBEsol": 3.37, "rev-vdW-DF2": 3.48}, "layer 2": {"r²SCAN+rVV10": -0.29, "PBEsol": -0.17, "rev-vdW-DF2": -0.4}, "layer 3": {"r²SCAN+rVV10": 1.16, "PBEsol": 0.88, "rev-vdW-DF2": 1.05}}, "agreement_on_the_sign": {"layer 1": "all 3 methods agree", "layer 2": "all 3 methods agree", "layer 3": "all 3 methods agree"}, "first_layer's_change_of_the_surface_energy_J_per_m2": {"r²SCAN+rVV10": 6.81, "PBEsol": 6.3, "rev-vdW-DF2": 6.4}, "first_layer's_binding_against_free_atoms_eV": {"r²SCAN+rVV10": 4.65, "PBEsol": 5.77, "rev-vdW-DF2": 5.25}, "free_atom's_unpaired_electrons": {"r²SCAN+rVV10": 6.0, "PBEsol": 6.0, "rev-vdW-DF2": 6.0}, "bulk_metal_cohesive_energy_eV": {"r²SCAN+rVV10": 8.35, "PBEsol": 9.14, "rev-vdW-DF2": 8.73}, "in_r²SCAN+rVV10": {"surface_cell_ang": [[3.17, 0.0], [1.585, 2.745]], "bulk_metal": "bcc, with a = 3.162 Å", "principal_strains_of_the_layers_percent": {"against its own bcc (110)": [22.8, 0.3], "against fcc (111) at the same volume per atom": [12.5, 12.5]}, "clean_slab": {"highest_filled_and_lowest_empty_level_on_the_mesh_from_the_vacuum_eV": [-5.95, -3.98]}, "with 1 layer": {"neighbours_beneath_from_the_first_layer_up": ["3 S at 2.33 Å, and straight above W at a depth of 3.06 Å"], "top_layer's_other_places_over_this_one_eV": {"1 S at 2.31 Å, and straight above S at a depth of 2.31 Å": 0.48}, "bader_charges_from_the_first_layer_up_e": [0.61], "Hirshfeld_moments_from_the_first_layer_up_muB": [0.0], "top_layer's_d_band_centre_within_-10_to_8_eV_of_the_Fermi_level_eV": -0.35, "work_function_eV": 4.8, "atoms_ang": ["S 1.585 0.915 1.991", "W 0.000 0.000 3.553", "S 1.585 0.915 5.176", "W 4.755 2.745 6.612"]}, "with 2 layers": {"neighbours_beneath_from_the_first_layer_up": ["1 S at 2.54 Å, and straight above S at a depth of 2.54 Å", "3 W at 2.48 Å"], "bader_charges_from_the_first_layer_up_e": [0.22, -0.03], "Hirshfeld_moments_from_the_first_layer_up_muB": [0.0, 0.0], "top_layer's_d_band_centre_within_-10_to_8_eV_of_the_Fermi_level_eV": 0.26, "work_function_eV": 4.08, "atoms_ang": ["S 1.572 0.923 1.985", "W -0.013 0.008 3.544", "S 1.572 0.922 5.128", "W 1.569 0.924 7.668", "W 3.153 1.840 9.344"]}, "with 3 layers": {"neighbours_beneath_from_the_first_layer_up": ["1 S at 2.40 Å and 2 S at 2.42 Å, and straight above W at a depth of 3.20 Å", "1 W at 2.75 Å and 2 W at 2.86 Å, and straight above S at a depth of 3.72 Å", "2 W at 2.51 Å"], "bader_charges_from_the_first_layer_up_e": [0.45, 0.22, -0.11], "Hirshfeld_moments_from_the_first_layer_up_muB": [0.0, 0.0, 0.0], "top_layer's_d_band_centre_within_-10_to_8_eV_of_the_Fermi_level_eV": 0.34, "work_function_eV": 4.4, "atoms_ang": ["S 1.627 0.939 1.934", "W 0.044 0.026 3.483", "S 1.622 0.936 5.106", "W 4.805 2.774 6.682", "W 6.298 3.636 8.829", "W 8.587 4.958 10.774"]}}, "run_times": ["r²SCAN+rVV10 scan of a sheet's lattice constant in the DFT code (3 atoms): 13 s on 8 vCPUs (AMD EPYC).", "r²SCAN+rVV10 relaxation of a clean slab (3 atoms): 20 s on 16 vCPUs (AMD EPYC).", "r²SCAN+rVV10 relaxation of whole layers, with the search for lower states, in the DFT code, 26 runs (4 to 6 atoms): 39 to 334 s each on 8 vCPUs (AMD EPYC, Intel Xeon).", "r²SCAN+rVV10 relaxation of whole layers from a shifted start, with no symmetry, in the DFT code, 3 runs (4 to 6 atoms): 14 to 22 s each on 8 vCPUs (AMD EPYC).", "PBEsol scan of a sheet's lattice constant in the DFT code (3 atoms): 12 s on 8 vCPUs (AMD EPYC).", "PBEsol relaxation of a clean slab (3 atoms): 4 s on 16 vCPUs (AMD EPYC).", "PBEsol relaxation of whole layers, with the search for lower states, in the DFT code, 3 runs (4 to 6 atoms): 24 to 58 s each on 8 vCPUs (AMD EPYC, Intel Xeon).", "PBEsol relaxation of whole layers from a shifted start, with no symmetry, in the DFT code, 3 runs (4 to 6 atoms): 9 to 23 s each on 8 vCPUs (AMD EPYC, Intel Xeon).", "rev-vdW-DF2 scan of a sheet's lattice constant in the DFT code (3 atoms): 23 s on 8 vCPUs (AMD EPYC).", "rev-vdW-DF2 relaxation of a clean slab (3 atoms): 4 s on 16 vCPUs (AMD EPYC).", "rev-vdW-DF2 relaxation of whole layers, with the search for lower states, in the DFT code, 3 runs (4 to 6 atoms): 26 to 67 s each on 8 vCPUs (AMD EPYC, Intel Xeon).", "rev-vdW-DF2 relaxation of whole layers from a shifted start, with no symmetry, in the DFT code, 3 runs (4 to 6 atoms): 11 to 18 s each on 8 vCPUs (AMD EPYC).", "r²SCAN+rVV10 single point of a clean slab, with the search for lower states, in the DFT code (3 atoms): 15 s on 16 vCPUs (AMD EPYC).", "r²SCAN+rVV10 states of a free atom in the DFT code (1 atoms): 31 s on 8 vCPUs (AMD EPYC).", "r²SCAN+rVV10 relaxation of a bulk metal in the DFT code (1 atoms): 9 s on 8 vCPUs (AMD EPYC).", "PBEsol single point of a clean slab, with the search for lower states, in the DFT code (3 atoms): 9 s on 16 vCPUs (AMD EPYC).", "PBEsol states of a free atom in the DFT code (1 atoms): 13 s on 8 vCPUs (AMD EPYC).", "PBEsol relaxation of a bulk metal in the DFT code (1 atoms): 8 s on 8 vCPUs (AMD EPYC).", "rev-vdW-DF2 single point of a clean slab, with the search for lower states, in the DFT code (3 atoms): 11 s on 16 vCPUs (AMD EPYC).", "rev-vdW-DF2 states of a free atom in the DFT code (1 atoms): 30 s on 8 vCPUs (AMD EPYC).", "rev-vdW-DF2 relaxation of a bulk metal in the DFT code (1 atoms): 12 s on 8 vCPUs (AMD EPYC)."]}